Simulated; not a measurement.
{"series": "Adsorption of the hydrides of Ge, As, Se and Br on bare β-Si₃N₄(0001)", "what_changes": "the element", "about": "These values are gathered from the members' own records, and the series may have further members that aren't given here. A pair of members is compared in the methods that have both. The methods disagree on it if two put it in opposite orders, each by more than any stated margin, and it's otherwise too close to tell if one is within that margin. Signs are counted likewise. A percentage is null where the mean size is within the margin. Agreement between methods doesn't show that they're right.", "quantities": [{"quantity": "adsorption energy, in eV", "methods_and_checks": ["Plane-wave PAW DFT, with one adsorbate in a periodic slab's cell. A learned potential proposed the poses, r²SCAN+rVV10 relaxed the best, and the other functionals took its lowest structure, which they relaxed again on metals and left as it was elsewhere, so another form may be lower in them. Each value is for the lowest structure found in which the adsorbate stays whole, counted from the clean slab and the free adsorbate, and is negative for binding. A member that reacted in every start, or in effect in its lowest structure, is missing. Reactions weren't searched for and no barrier was calculated, so a member with no remark on a lower product may be only metastable too. Members can also differ in their cell, as each one's coverage shows, and unlike surfaces in their slab's thickness and in how fully they're ended."], "members": [{"member": "GeH4", "note": "0.7 per nm²; H bonded to the surface's Si at 1.64 Å; counted from a metastable form of the clean slab; the search also met a lower product of a reaction, at -3.44 eV in r²SCAN+rVV10; its class is unchecked against measurements", "r²SCAN+rVV10": -0.99, "rev-vdW-DF2": -0.92, "RPBE-D3": -0.87, "HSE06-D3": -1.11, "ωB97M-V": -0.97}, {"member": "AsH3", "note": "0.7 per nm²; As bonded to the surface's Si at 2.43 Å; counted from a metastable form of the clean slab; the search also met a lower product of a reaction, at -3.67 eV in r²SCAN+rVV10; its class is unchecked against measurements", "r²SCAN+rVV10": -1.56, "rev-vdW-DF2": -1.39, "RPBE-D3": -1.36, "HSE06-D3": -1.76, "ωB97M-V": -1.55}, {"member": "HBr", "note": "0.7 per nm²; Br bonded to the surface's Si at 2.49 Å; counted from a metastable form of the clean slab; the search also met a lower product of a reaction, at -3.55 eV in r²SCAN+rVV10; its class is unchecked against measurements", "r²SCAN+rVV10": -0.87, "rev-vdW-DF2": -0.79, "RPBE-D3": -0.72, "HSE06-D3": -0.95, "ωB97M-V": -0.83}], "agreement": {"margin": 0.05, "all methods": {"on_each_member's_sign": {"agree": 3, "disagree": 0}, "on_each_pair's_order": {"agree": 3, "disagree": 0}}, "rev-vdW-DF2 against r²SCAN+rVV10": {"on_each_member's_sign": {"agree": 3, "disagree": 0}, "on_each_pair's_order": {"agree": 3, "disagree": 0}, "mean_difference": 0.107, "mean_absolute_difference_as_percent_of_the_mean_size": 9.4, "mean_absolute_difference_in_changes_between_members_as_percent_of_their_mean_size": 14.5}, "RPBE-D3 against r²SCAN+rVV10": {"on_each_member's_sign": {"agree": 3, "disagree": 0}, "on_each_pair's_order": {"agree": 3, "disagree": 0}, "mean_difference": 0.157, "mean_absolute_difference_as_percent_of_the_mean_size": 13.7, "mean_absolute_difference_in_changes_between_members_as_percent_of_their_mean_size": 11.6}, "HSE06-D3 against r²SCAN+rVV10": {"on_each_member's_sign": {"agree": 3, "disagree": 0}, "on_each_pair's_order": {"agree": 3, "disagree": 0}, "mean_difference": -0.133, "mean_absolute_difference_as_percent_of_the_mean_size": 11.7, "mean_absolute_difference_in_changes_between_members_as_percent_of_their_mean_size": 17.4}, "ωB97M-V against r²SCAN+rVV10": {"on_each_member's_sign": {"agree": 3, "disagree": 0}, "on_each_pair's_order": {"agree": 3, "disagree": 0}, "mean_difference": 0.0233, "mean_absolute_difference_as_percent_of_the_mean_size": 2.0, "mean_absolute_difference_in_changes_between_members_as_percent_of_their_mean_size": 4.3}}}]}